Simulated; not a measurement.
{"series": "Adsorption of HBr on Si(100)", "what_changes": "how the surface is ended", "about": "These values are gathered from the members' own records, and the series may have further members that aren't given here. A pair of members is compared in the methods that have both. The methods disagree on it if two put it in opposite orders, each by more than any stated margin, and it's otherwise too close to tell if one is within that margin. Signs are counted likewise. A percentage is null where the mean size is within the margin. Agreement between methods doesn't show that they're right.", "quantities": [{"quantity": "adsorption energy, in eV", "methods_and_checks": ["Plane-wave PAW DFT, with one adsorbate in a periodic slab's cell. A learned potential proposed the poses, r²SCAN+rVV10 relaxed the best, and the other functionals took its lowest structure, which they relaxed again on metals and left as it was elsewhere, so another form may be lower in them. Each value is for the lowest structure found in which the adsorbate stays whole, counted from the clean slab and the free adsorbate, and is negative for binding. A member that reacted in every start, or in effect in its lowest structure, is missing. Reactions weren't searched for and no barrier was calculated, so a member with no remark on a lower product may be only metastable too. Members can also differ in their cell, as each one's coverage shows, and unlike surfaces in their slab's thickness and in how fully they're ended."], "members": [{"member": "Si(100)-(2×1), with one Br on each dimer atom", "note": "0.8 per nm²; no bond to the surface; its class is unchecked against measurements", "r²SCAN+rVV10": -0.21, "rev-vdW-DF2": -0.17, "RPBE-D3": -0.19, "HSE06-D3": -0.22, "ωB97M-V": -0.21}, {"member": "Si(100)-(2×1), with one Cl on each dimer atom", "note": "0.8 per nm²; no bond to the surface; its class is unchecked against measurements", "r²SCAN+rVV10": -0.17, "rev-vdW-DF2": -0.14, "RPBE-D3": -0.15, "HSE06-D3": -0.19, "ωB97M-V": -0.17}, {"member": "Si(100)-(2×1), with one F on each dimer atom", "note": "0.8 per nm²; no bond to the surface; its class is unchecked against measurements", "r²SCAN+rVV10": -0.22, "rev-vdW-DF2": -0.17, "RPBE-D3": -0.15, "HSE06-D3": -0.21, "ωB97M-V": -0.23}, {"member": "Si(100)-(2×1), with one H on each dimer atom", "note": "0.8 per nm²; no bond to the surface; its class is unchecked against measurements", "r²SCAN+rVV10": -0.17, "rev-vdW-DF2": -0.17, "RPBE-D3": -0.17, "HSE06-D3": -0.26, "ωB97M-V": -0.19}, {"member": "Si(100)-(2×1), with one NH₂ and one H on each dimer, and every NH₂ on the same side of the row", "note": "0.8 per nm²; no bond to the surface; the search also met a lower product of a reaction, at -1.07 eV in r²SCAN+rVV10; its class is unchecked against measurements", "r²SCAN+rVV10": -0.27, "rev-vdW-DF2": -0.26, "RPBE-D3": -0.27, "HSE06-D3": -0.32, "ωB97M-V": -0.23}, {"member": "Si(100)-(2×1), with one OH and one H on each dimer, and every OH on the same side of the row", "note": "0.8 per nm²; hydrogen-bonded; counted from a metastable form of the clean slab; the search also met a lower product of a reaction, at -0.53 eV in r²SCAN+rVV10; its class is unchecked against measurements", "r²SCAN+rVV10": -0.51, "rev-vdW-DF2": -0.48, "RPBE-D3": -0.42, "HSE06-D3": -0.51, "ωB97M-V": -0.38}], "agreement": {"margin": 0.05, "all methods": {"on_each_member's_sign": {"agree": 6, "disagree": 0}, "on_each_pair's_order": {"agree": 6, "disagree": 0, "too_close_to_tell": 9}}, "rev-vdW-DF2 against r²SCAN+rVV10": {"on_each_member's_sign": {"agree": 6, "disagree": 0}, "on_each_pair's_order": {"agree": 8, "disagree": 0, "too_close_to_tell": 7}, "mean_difference": 0.0267, "mean_absolute_difference_as_percent_of_the_mean_size": 10.3, "mean_absolute_difference_in_changes_between_members_as_percent_of_their_mean_size": 16.9}, "RPBE-D3 against r²SCAN+rVV10": {"on_each_member's_sign": {"agree": 6, "disagree": 0}, "on_each_pair's_order": {"agree": 8, "disagree": 0, "too_close_to_tell": 7}, "mean_difference": 0.0333, "mean_absolute_difference_as_percent_of_the_mean_size": 12.9, "mean_absolute_difference_in_changes_between_members_as_percent_of_their_mean_size": 32.8}, "HSE06-D3 against r²SCAN+rVV10": {"on_each_member's_sign": {"agree": 6, "disagree": 0}, "on_each_pair's_order": {"agree": 8, "disagree": 0, "too_close_to_tell": 7}, "mean_difference": -0.0267, "mean_absolute_difference_as_percent_of_the_mean_size": 11.6, "mean_absolute_difference_in_changes_between_members_as_percent_of_their_mean_size": 32.8}, "ωB97M-V against r²SCAN+rVV10": {"on_each_member's_sign": {"agree": 6, "disagree": 0}, "on_each_pair's_order": {"agree": 6, "disagree": 0, "too_close_to_tell": 9}, "mean_difference": 0.0233, "mean_absolute_difference_as_percent_of_the_mean_size": 12.9, "mean_absolute_difference_in_changes_between_members_as_percent_of_their_mean_size": 44.8}}}]}